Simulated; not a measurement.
{"formula": "La2Mo3O12", "space_group": "P-42_1m", "property": "pair of antisites", "of": {"defect": "La and Mo on each other's sites", "charge": 0}, "method": {"name": "r²SCAN supercell, relaxed in a fixed cell", "program": "dft", "known_error": "It wasn't checked against measurement; in our tests larger cells changed it by up to 0.52 eV, and may change it by more where the two atoms aren't neighbours or leave their sites."}, "notes": ["Only the neutral defect was calculated, though in a crystal with a gap a charged one may cost less.", "An element's sites are numbered in the order in which the structure lists them.", "The remaining notes are on the crystal's structure and ground state.", "In a wide-gap oxide of Ti, V, Nb, Ta, Mo or W, the gap in r²SCAN is typically 0 to 15% below the measured edge of absorption, by our tests."], "values": {"energy_to_exchange_two_nearby_atoms_eV": null}, "structure": {"cell": {"a": 7.67, "c": 10.978}, "sites": [["La", "4e", 0.1911, 0.6911, 0.262], ["Mo", "2a", 0, 0, 0], ["Mo", "4e", 0.2101, 0.7101, 0.6447], ["O", "4e", 0.1984, 0.6984, 0.4854], ["O", "4e", 0.3701, 0.8701, 0.6887], ["O", "8f", 0.0065, 0.7739, 0.7025], ["O", "8f", 0.0419, 0.8174, 0.0931]], "relaxed_in": "r²SCAN", "starting_structure": "a guess, made by putting other elements into another crystal's structure, and relaxing or resizing it with learned potentials"}, "ground_state": {"method": "r²SCAN", "program": "dft", "energy_above_hull_meV_per_atom": 16, "magnetic_order": "none"}, "notes_on_the_results": {"notes": ["Its energy isn't settled. Of the 23 atoms over 5.0 Å away, it moves 5 by more than the 0.5 Å that is allowed. The largest such move is O's 0.86 Å, so the supercell may be too small for it, or the crystal unstable. In a supercell of 68 atoms that repeats every 10.8 Å, the calculation gave 6.09 eV for the exchange of La–Mo2 (4.18 Å). The swap is set against the supercell relaxed without it, which lies 0.04 eV under the undistorted crystal. A lone swap's energy in this crystal may be very different, so nothing here counts as a value. A learned potential (PET-OMat) gave DFT its first guess.", "The remaining notes are on the crystal's structure and ground state.", "The crystal lies 16 meV per atom above another structure of this formula, in space group C2/c."]}, "run_times": {"this_property": ["The learned potential PET-OMat, relaxations of a supercell with an antisite pair (68 atoms, 4 defect positions): 4.2 min on 16 vCPUs (AMD EPYC).", "r²SCAN relaxation in a fixed cell, 8 runs (68 atoms, 4 k-points): from 26 s (10 steps) to 65 s (18 steps) on 16 vCPUs (AMD EPYC), summing to 5.2 min.", "r²SCAN single point, 18 runs (68 atoms): from 19 s (4 k-points, spin-polarised) to 54 s (3×3×3 k-mesh) on 16 vCPUs (AMD EPYC), summing to 8.7 min.", "r²SCAN single point, 2 runs (34 atoms): 16 s (8 k-points) and 49 s (54 k-points) on 4 vCPUs (AMD EPYC).", "Together these used 4.9 vCPU-hours.", "Its runs, timed or not, include those on the perfect crystal."]}}